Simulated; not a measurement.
{"material": "P6₃/mmc Zn(0001) on Pca2₁ CoAsS(010)", "family": "metals on semiconductors and insulators", "design": {"substrate": "CoAsS", "film": "Zn", "fit": 1}, "method": "One abrupt interface between two stoichiometric slabs in vacuum, at 0 K, with the film strained to the substrate. Indices are on the axes of each space group's standard setting. Each crystal was relaxed beforehand in r²SCAN+rVV10 in VASP. The learned potential PET-MAD ranked its faces and endings, and with D3 chose the arrangement, and but for magnetic metals and some other magnets set the film's thinning and inner displacements and each slab's far face, which DFT holds as they are. r²SCAN+rVV10 in our DFT code (PAW, 480 eV, dipole correction) relaxed up to 6 Å on each side of the interface, and the same atoms of each slab alone, for up to three pairs of endings. The values are those of the pair with the highest work of separation less the cost of its two cuts, which is the potential's less what the bare slabs gain in DFT. Band edges are those of the unstrained bulk crystals in HSE06, plus any spin–orbit shift from r²SCAN in VASP, lined up by the atoms' potentials in each slab's middle, and followed to the interface along any field there.", "check_against_measurements": {"summary": "The barriers were compared with published measurements on 249 pairs, whatever face was measured and with a pair's two barriers related by its measured gap, and were 0.45 eV off for electrons and 0.53 for holes (root mean square), with the largest misses on wide gaps. Their differences between two substrates under one metal beat predicting none, though for electrons only narrowly without the gaps of over 5 eV, but those between two metals on one substrate didn't: they were 0.44 eV off against 0.38, though 70% of those measured at 0.2 eV or more had the right sign. The works were compared with those of 62 pairs, mostly from liquid drops on ceramics or glass and then raised by 28% (the median by which the solid metals' calculated surface energies exceed their liquids' measured surface tensions), and were 0.76 J/m² too high on average, most of all on nitrides, SiC and diamond, and their differences were worse than predicting none (1.04 against 0.54 J/m²). The dipole is unchecked. Where two metals' barriers were calculated to differ by 0.65 eV or more, the measured difference was typically a third of that, so a ranking of metals is the calculation's, and may not hold in real contacts. The 25 electron barriers that were calculated at 0.6 eV or less, with 1.5 eV or more for holes, were 0.5 eV too low on average. About a fifth of the library was added after this comparison: most of its magnets, ordered alloys and semimetals, every crystal of over 24 atoms, and those with Pr, Nd or a noble gas. Eleven electron barriers with those metals, seven of them Cr's, were then 0.77 eV off, or 0.43 without Cr on BN, which was 2.2 eV too low. Three more were stopped unfinished.", "properties": {"electron barrier": {"bar": "missed, with an error in a change of substrate of 0.63 eV, against a bar of 0.40 and 1.31 for predicting no change", "least_change_taken_as_resolved": "0.65 eV"}, "hole barrier": {"bar": "missed, with an error in a change of substrate of 0.80 eV, against a bar of 0.40 and 1.71 for predicting no change", "least_change_taken_as_resolved": "0.8 eV"}}, "failed": {"a barrier's change between two metals on one substrate": "an error of 0.44 eV, against a bar of 0.40 and 0.38 for predicting no change", "work of separation": "an error in a change of 1.04 J/m², against a bar of 0.45 and 0.54 for predicting no change"}}, "warnings": ["Nothing tests how far the two crystals would react in time, or whether this interface could be grown. Other faces, endings or oxygen contents can give very different values."], "caution": "Some of these results are doubtful; see the notes after them.", "substrate": {"formula": "CoAsS", "space_group": "Pca2_1", "lattice_lengths_A": [5.544, 5.55, 5.539], "face": "(010)", "cells_in_the_ending": 1, "outer_planes_before_relaxing": "S₂, Co₂ at 0.6 Å, As₂ at 1.3 Å, As₂ at 2.8 Å", "on_the_relaxed_bare_face": "each element's outermost atom lies at a depth of 0.0 Å for S, 0.7 Å for Co and 1.2 Å for As", "hse06_gap_eV": 1.78, "r2scan_rvv10_gap_without_spin_orbit_coupling_eV": 1.12, "spin_orbit_coupling_included": true, "bare_ionisation_energy_eV": 6.12, "bare_electron_affinity_eV": 4.33}, "film": {"formula": "Zn", "space_group": "P6_3/mmc", "lattice_lengths_A": [2.628, 2.628, 4.727], "face": "(0001)", "cells_in_the_ending": 1, "outer_planes_before_relaxing": "Zn, Zn at 2.4 Å", "note": "The lattice lengths are the unstrained crystal's, and the bare levels the strained film's.", "bare_work_function_eV": 4.34}, "fit": "15 cells of Zn(0001) on 3 of CoAsS(010), with [11-20] along [101], in 92.1 Å² and 219 atoms; the film is strained by +3.3% and −0.6% in the plane and −3.2% along its normal", "values": {"electron_barrier_eV": 0.63, "hole_barrier_eV": 1.15, "work_of_separation_J_per_m2": 0.78, "shortest_distance_across_A": 2.32, "interface_dipole_eV": -0.63}, "standard_errors": {}, "definitions": {"electron_barrier_eV": "The substrate's conduction edge less the Fermi level.", "hole_barrier_eV": "The Fermi level less the substrate's valence edge.", "work_of_separation_J_per_m2": "The energy to part the interface into two relaxed slabs, with the film still strained.", "shortest_distance_across_A": "The shortest distance between an atom of the substrate and one of the film.", "interface_dipole_eV": "How far joining raises the film's levels against the substrate's, from where a common vacuum level puts them."}, "search": ["the learned potential PET-MAD, with D3's dispersion, relaxed 32 placings, and has a work of separation of 1.03 J/m² for this one", "CoAsS ends, before relaxing and in one cell of its face, in S₂, Co₂ at 0.6 Å, As₂ at 1.3 Å, As₂ at 2.8 Å", "Zn ends, before relaxing and in one cell of its face, in Zn, Zn at 2.4 Å"], "other_endings": [], "bonding": "shortest distance across 2.32 Å (Zn–S, the film's atom first); contacts within 1.17 times their covalent radii and 0.7 Å of both atoms' shortest: Zn–S 8.7 per nm² at 2.32–2.59 Å, Zn–Co 8.7 per nm² at 2.68–2.89 Å, Zn–As 1.1 per nm² at 2.80 Å", "structure": {"cell_A": [[5.539, 5.544, 0.0], [-11.077, 5.544, 0.0], [0.0, 0.0, 44.8]], "symbols": "S S Co Co As As As As Co Co S S S S Co Co As As As As Co Co S S S S Co Co As As As As Co Co S S S S Co Co As As As As Co Co S S S S Co Co As As As As Co Co S S S S Co Co As As As As Co Co S S S S Co Co As As As As Co Co S S S S Co Co As As As As Co Co S S S S Co Co As As As As Co Co S S S S Co Co As As As As Co Co S S S S Co Co As As As As Co Co S S S S Co Co As As As As Co Co S S Zn Zn Zn Zn Zn Zn Zn Zn Zn Zn Zn Zn Zn Zn Zn Zn Zn Zn Zn Zn Zn Zn Zn Zn Zn Zn Zn Zn Zn Zn Zn Zn Zn Zn Zn Zn Zn Zn Zn Zn Zn Zn Zn Zn Zn Zn Zn Zn Zn Zn Zn Zn Zn Zn Zn Zn Zn Zn Zn Zn Zn Zn Zn Zn Zn Zn Zn Zn Zn Zn Zn Zn Zn Zn Zn", "substrate_atoms": 144, "positions_from_the_learned_potential_A": [[-7.56, 4.84, 6.53], [-4.8, 9.02, 6.53], [-5.57, 10.98, 7.21], [-2.8, 8.42, 7.21], [-3.44, 6.22, 7.72], [-0.67, 7.64, 7.72], [-6.21, 4.87, 9.28], [-3.44, 8.99, 9.28], [-2.77, 5.59, 9.98], [-5.54, 8.27, 9.98], [-4.86, 6.21, 10.57], [-2.09, 7.65, 10.58], [-7.64, 4.89, 12.02], [-4.87, 8.97, 12.02], [-5.54, 11.06, 12.64], [-2.77, 8.34, 12.64], [-3.42, 6.21, 13.35], [-0.65, 7.65, 13.35], [-6.19, 4.88, 14.8], [-3.42, 8.98, 14.8], [-2.77, 5.57, 15.52], [-5.54, 8.29, 15.52], [-4.87, 6.2, 16.13], [-2.1, 7.66, 16.13], [-7.64, 4.89, 17.58], [-4.87, 8.97, 17.58], [-5.54, 11.06, 18.19], [-2.77, 8.34, 18.19], [-3.42, 6.21, 18.9], [-0.65, 7.65, 18.9], [-6.19, 4.88, 20.35], [-3.42, 8.98, 20.35], [-2.77, 5.57, 21.07], [-5.54, 8.29, 21.07], [-4.87, 6.2, 21.68], [-2.1, 7.66, 21.68], [-7.64, 4.89, 23.12], [-4.86, 8.98, 23.11], [-5.54, 11.05, 23.74], [-2.77, 8.36, 23.74], [-3.42, 6.22, 24.41], [-0.66, 7.65, 24.45], [-6.21, 4.85, 25.93], [-3.44, 9.02, 25.94], [-2.78, 5.58, 26.57], [-5.53, 8.26, 26.5], [-4.77, 6.32, 27.05], [-2.05, 7.57, 27.18], [3.51, 4.84, 6.53], [0.74, 3.47, 6.53], [-0.03, 5.44, 7.21], [2.74, 2.87, 7.21], [-8.97, 6.22, 7.72], [-6.21, 7.64, 7.72], [-6.21, 10.41, 9.28], [2.1, 3.44, 9.28], [-8.31, 5.59, 9.98], [-0.01, 2.73, 9.98], [-10.4, 6.21, 10.57], [-7.63, 7.65, 10.58], [3.44, 4.89, 12.02], [0.67, 3.43, 12.02], [0.0, 5.52, 12.64], [2.77, 2.8, 12.64], [-8.96, 6.21, 13.35], [-6.19, 7.65, 13.35], [-6.19, 10.42, 14.8], [2.12, 3.44, 14.8], [-8.3, 5.57, 15.52], [0.0, 2.74, 15.52], [-10.41, 6.2, 16.13], [-7.64, 7.66, 16.13], [3.44, 4.89, 17.58], [0.67, 3.43, 17.58], [0.0, 5.52, 18.19], [2.77, 2.8, 18.19], [-8.96, 6.21, 18.9], [-6.19, 7.65, 18.9], [-6.19, 10.42, 20.35], [2.12, 3.44, 20.35], [-8.3, 5.57, 21.07], [0.0, 2.74, 21.07], [-10.41, 6.2, 21.68], [-7.64, 7.66, 21.68], [3.44, 4.89, 23.13], [0.67, 3.43, 23.13], [-0.01, 5.5, 23.74], [2.76, 2.82, 23.73], [-8.96, 6.21, 24.43], [-6.19, 7.65, 24.39], [-6.21, 10.39, 25.96], [2.1, 3.48, 25.96], [-8.29, 5.59, 26.58], [0.01, 2.72, 26.6], [-10.31, 6.27, 27.18], [-7.51, 7.58, 27.05], [-2.03, 4.84, 6.53], [-4.8, 3.47, 6.53], [-5.57, 5.44, 7.21], [-2.8, 2.87, 7.21], [2.1, 6.22, 7.72], [-0.67, 2.1, 7.72], [-0.67, 4.87, 9.28], [-3.44, 3.44, 9.28], [2.76, 5.59, 9.98], [-0.01, 8.27, 9.98], [0.68, 6.21, 10.57], [-2.09, 2.11, 10.58], [-2.1, 4.89, 12.02], [-4.87, 3.43, 12.02], [-5.54, 5.52, 12.64], [-2.77, 2.8, 12.64], [2.12, 6.21, 13.35], [-0.65, 2.11, 13.35], [-0.65, 4.88, 14.8], [-3.42, 3.44, 14.8], [2.77, 5.57, 15.52], [0.0, 8.29, 15.52], [0.67, 6.2, 16.13], [-2.1, 2.12, 16.13], [-2.1, 4.89, 17.58], [-4.87, 3.43, 17.58], [-5.54, 5.52, 18.19], [-2.77, 2.8, 18.19], [2.12, 6.21, 18.9], [-0.65, 2.11, 18.9], [-0.65, 4.88, 20.35], [-3.42, 3.44, 20.35], [2.77, 5.57, 21.07], [0.0, 8.29, 21.07], [0.67, 6.2, 21.68], [-2.1, 2.12, 21.68], [-2.1, 4.88, 23.12], [-4.87, 3.42, 23.13], [-5.54, 5.5, 23.72], [-2.78, 2.81, 23.73], [2.11, 6.21, 24.43], [-0.65, 2.1, 24.43], [-0.68, 4.84, 25.93], [-3.45, 3.47, 25.93], [2.77, 5.6, 26.6], [-0.0, 8.29, 26.66], [0.74, 6.24, 27.14], [-2.0, 2.05, 27.09], [1.31, 2.38, 38.27], [1.7, 3.84, 35.94], [1.31, 2.37, 33.69], [1.73, 3.87, 31.43], [1.24, 2.53, 29.19], [0.57, 4.96, 38.27], [0.96, 6.42, 35.94], [0.57, 4.96, 33.69], [1.03, 6.46, 31.4], [0.58, 4.99, 29.19], [-0.54, 0.53, 38.27], [-0.15, 1.99, 35.94], [-0.54, 0.52, 33.69], [-0.19, 2.05, 31.43], [-0.38, 0.37, 29.4], [-1.28, 3.12, 38.27], [-0.89, 4.58, 35.94], [-1.27, 3.11, 33.69], [-0.87, 4.59, 31.45], [-1.21, 3.2, 29.1], [-2.02, 5.7, 38.27], [-1.63, 7.16, 35.94], [-2.01, 5.7, 33.69], [-1.54, 7.12, 31.34], [-2.06, 5.61, 29.17], [3.15, 4.22, 38.27], [3.54, 5.69, 35.94], [3.16, 4.22, 33.69], [3.57, 5.7, 31.54], [3.2, 4.27, 28.97], [2.42, 6.81, 38.27], [-2.74, 2.73, 35.94], [2.42, 6.81, 33.69], [-2.77, 2.84, 31.3], [2.66, 6.73, 29.28], [-3.86, 3.85, 38.27], [-3.47, 5.32, 35.94], [-3.86, 3.85, 33.69], [-3.49, 5.33, 31.44], [-3.88, 3.97, 28.57], [-4.6, 6.44, 38.27], [-4.21, 7.9, 35.94], [-4.6, 6.44, 33.69], [-4.25, 7.87, 31.53], [-4.77, 6.4, 29.43], [-0.17, 7.55, 38.27], [-5.32, 3.47, 35.94], [-0.17, 7.55, 33.69], [-5.31, 3.53, 31.49], [0.01, 7.71, 29.26], [-6.45, 4.59, 38.27], [-6.06, 6.06, 35.94], [-6.44, 4.59, 33.69], [-6.17, 6.02, 31.48], [-6.55, 4.56, 28.63], [-7.18, 7.18, 38.27], [-6.8, 8.64, 35.94], [-7.18, 7.18, 33.69], [-6.82, 8.69, 31.42], [-7.31, 7.21, 29.38], [-2.75, 8.29, 38.27], [-7.9, 4.21, 35.94], [-2.75, 8.29, 33.69], [-7.86, 4.12, 31.47], [-2.87, 8.23, 29.35], [-9.03, 5.33, 38.27], [-8.64, 6.79, 35.94], [-9.03, 5.33, 33.69], [-8.74, 6.77, 31.41], [-8.94, 5.2, 29.18], [-5.34, 9.03, 38.27], [-4.95, 10.49, 35.94], [-5.34, 9.02, 33.69], [-4.89, 10.39, 31.48], [-5.33, 8.97, 29.06]], "relaxed_positions_A": [[-7.56, 4.84, 6.53], [-4.8, 9.02, 6.53], [-5.57, 10.98, 7.21], [-2.8, 8.42, 7.21], [-3.44, 6.22, 7.72], [-0.67, 7.64, 7.72], [-6.21, 4.87, 9.28], [-3.44, 8.99, 9.28], [-2.77, 5.59, 9.98], [-5.54, 8.27, 9.98], [-4.86, 6.21, 10.57], [-2.09, 7.65, 10.58], [-7.64, 4.89, 12.02], [-4.87, 8.97, 12.02], [-5.54, 11.06, 12.64], [-2.77, 8.34, 12.64], [-3.42, 6.21, 13.35], [-0.65, 7.65, 13.35], [-6.19, 4.88, 14.8], [-3.42, 8.98, 14.8], [-2.77, 5.57, 15.52], [-5.54, 8.29, 15.52], [-4.87, 6.2, 16.13], [-2.1, 7.66, 16.13], [-7.64, 4.89, 17.58], [-4.87, 8.97, 17.58], [-5.54, 11.06, 18.19], [-2.77, 8.34, 18.19], [-3.42, 6.21, 18.9], [-0.65, 7.65, 18.9], [-6.19, 4.88, 20.35], [-3.42, 8.98, 20.35], [-2.77, 5.57, 21.07], [-5.54, 8.29, 21.07], [-4.87, 6.2, 21.68], [-2.1, 7.66, 21.68], [-7.63, 4.89, 23.12], [-4.86, 8.98, 23.11], [-5.54, 11.05, 23.74], [-2.76, 8.35, 23.74], [-3.41, 6.21, 24.42], [-0.65, 7.64, 24.46], [-6.2, 4.84, 25.97], [-3.42, 9.01, 25.93], [-2.77, 5.58, 26.58], [-5.51, 8.26, 26.5], [-4.76, 6.31, 27.05], [-2.05, 7.6, 27.19], [3.51, 4.84, 6.53], [0.74, 3.47, 6.53], [-0.03, 5.44, 7.21], [2.74, 2.87, 7.21], [-8.97, 6.22, 7.72], [-6.21, 7.64, 7.72], [-6.21, 10.41, 9.28], [2.1, 3.44, 9.28], [-8.31, 5.59, 9.98], [-0.01, 2.73, 9.98], [-10.4, 6.21, 10.57], [-7.63, 7.65, 10.58], [3.44, 4.89, 12.02], [0.67, 3.43, 12.02], [0.0, 5.52, 12.64], [2.77, 2.8, 12.64], [-8.96, 6.21, 13.35], [-6.19, 7.65, 13.35], [-6.19, 10.42, 14.8], [2.12, 3.44, 14.8], [-8.3, 5.57, 15.52], [0.0, 2.74, 15.52], [-10.41, 6.2, 16.13], [-7.64, 7.66, 16.13], [3.44, 4.89, 17.58], [0.67, 3.43, 17.58], [0.0, 5.52, 18.19], [2.77, 2.8, 18.19], [-8.96, 6.21, 18.9], [-6.19, 7.65, 18.9], [-6.19, 10.42, 20.35], [2.12, 3.44, 20.35], [-8.3, 5.57, 21.07], [0.0, 2.74, 21.07], [-10.41, 6.2, 21.68], [-7.64, 7.66, 21.68], [3.44, 4.89, 23.13], [0.67, 3.43, 23.12], [0.0, 5.51, 23.74], [2.77, 2.81, 23.73], [-8.96, 6.21, 24.42], [-6.19, 7.64, 24.39], [-6.19, 10.39, 25.95], [2.12, 3.47, 25.98], [-8.28, 5.59, 26.55], [0.01, 2.71, 26.58], [-10.31, 6.26, 27.14], [-7.5, 7.56, 27.03], [-2.03, 4.84, 6.53], [-4.8, 3.47, 6.53], [-5.57, 5.44, 7.21], [-2.8, 2.87, 7.21], [2.1, 6.22, 7.72], [-0.67, 2.1, 7.72], [-0.67, 4.87, 9.28], [-3.44, 3.44, 9.28], [2.76, 5.59, 9.98], [-0.01, 8.27, 9.98], [0.68, 6.21, 10.57], [-2.09, 2.11, 10.58], [-2.1, 4.89, 12.02], [-4.87, 3.43, 12.02], [-5.54, 5.52, 12.64], [-2.77, 2.8, 12.64], [2.12, 6.21, 13.35], [-0.65, 2.11, 13.35], [-0.65, 4.88, 14.8], [-3.42, 3.44, 14.8], [2.77, 5.57, 15.52], [0.0, 8.29, 15.52], [0.67, 6.2, 16.13], [-2.1, 2.12, 16.13], [-2.1, 4.89, 17.58], [-4.87, 3.43, 17.58], [-5.54, 5.52, 18.19], [-2.77, 2.8, 18.19], [2.12, 6.21, 18.9], [-0.65, 2.11, 18.9], [-0.65, 4.88, 20.35], [-3.42, 3.44, 20.35], [2.77, 5.57, 21.07], [0.0, 8.29, 21.07], [0.67, 6.2, 21.68], [-2.1, 2.12, 21.68], [-2.09, 4.89, 23.12], [-4.87, 3.42, 23.13], [-5.53, 5.5, 23.73], [-2.77, 2.8, 23.74], [2.12, 6.2, 24.43], [-0.64, 2.1, 24.43], [-0.67, 4.84, 25.93], [-3.44, 3.46, 25.96], [2.78, 5.59, 26.6], [0.02, 8.26, 26.66], [0.73, 6.2, 27.13], [-2.0, 2.05, 27.1], [1.27, 2.45, 38.26], [1.66, 3.91, 35.92], [1.27, 2.44, 33.68], [1.67, 3.95, 31.47], [1.23, 2.6, 29.22], [0.53, 5.03, 38.26], [0.92, 6.49, 35.92], [0.54, 5.03, 33.68], [0.96, 6.52, 31.42], [0.53, 5.07, 29.23], [-0.57, 0.6, 38.26], [-0.19, 2.06, 35.92], [-0.57, 0.59, 33.68], [-0.21, 2.1, 31.42], [-0.46, 0.46, 29.38], [-1.31, 3.18, 38.26], [-0.92, 4.65, 35.92], [-1.31, 3.18, 33.68], [-0.92, 4.65, 31.48], [-1.21, 3.23, 29.14], [-2.05, 5.77, 38.26], [-1.66, 7.23, 35.92], [-2.05, 5.77, 33.68], [-1.63, 7.19, 31.34], [-2.09, 5.63, 29.22], [3.12, 4.29, 38.26], [3.51, 5.76, 35.92], [3.12, 4.29, 33.68], [3.53, 5.76, 31.54], [3.13, 4.36, 29.09], [2.38, 6.88, 38.26], [-2.77, 2.8, 35.92], [2.38, 6.88, 33.68], [-2.79, 2.88, 31.4], [2.58, 6.84, 29.36], [-3.9, 3.92, 38.26], [-3.51, 5.39, 35.92], [-3.89, 3.92, 33.68], [-3.54, 5.37, 31.43], [-3.94, 3.99, 28.66], [-4.64, 6.51, 38.26], [-4.25, 7.97, 35.92], [-4.63, 6.51, 33.68], [-4.27, 7.95, 31.5], [-4.78, 6.51, 29.38], [-0.21, 7.62, 38.26], [-5.36, 3.54, 35.92], [-0.2, 7.62, 33.68], [-5.36, 3.58, 31.51], [-0.07, 7.75, 29.29], [-6.48, 4.66, 38.26], [-6.09, 6.12, 35.92], [-6.48, 4.66, 33.68], [-6.18, 6.11, 31.45], [-6.58, 4.69, 29.07], [-7.22, 7.25, 38.26], [-6.83, 8.71, 35.92], [-7.22, 7.25, 33.68], [-6.85, 8.76, 31.43], [-7.38, 7.33, 29.33], [-2.79, 8.36, 38.26], [-7.94, 4.28, 35.92], [-2.79, 8.35, 33.68], [-7.92, 4.22, 31.48], [-2.88, 8.34, 29.31], [-9.07, 5.4, 38.26], [-8.68, 6.86, 35.92], [-9.06, 5.4, 33.68], [-8.76, 6.86, 31.41], [-9.03, 5.29, 29.17], [-5.37, 9.1, 38.26], [-4.99, 10.56, 35.92], [-5.37, 9.09, 33.68], [-4.96, 10.51, 31.48], [-5.39, 9.05, 29.18]], "largest_force_eV_per_A": 0.039}, "notes_on_the_results": {"known_limit": "Against measurements of liquid metals on crystals with a gap, this method's works of separation did worse than predicting no change. They are those of ideal, clean faces, and can be many times the measured ones, above all on diamond, SiC and nitrides. "}, "run_times": ["structure search with the learned potential PET-MAD and D3 (219 atoms): 384 s on 16 vCPUs (AMD EPYC).", "r²SCAN+rVV10 potentials and edges of a bulk crystal in our DFT code (12 atoms): 11 s on 16 vCPUs (Intel Xeon).", "HSE06 band edges of a bulk crystal in our DFT code (12 atoms): 16 s on 16 vCPUs (AMD EPYC).", "r²SCAN+rVV10 relaxation of a slab in our DFT code, 3 runs (75 to 219 atoms): 39 to 1,805 s each on 16 vCPUs (Intel Xeon).", "r²SCAN+rVV10 single point of a slab in our DFT code (219 atoms): 503 s on 60 vCPUs (Intel Xeon).", "r²SCAN+rVV10 single point of a slab in our DFT code, 2 runs (75 to 144 atoms): 142 to 310 s each on 16 vCPUs (Intel Xeon)."]}